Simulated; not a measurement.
{"property": "local vibrational modes of a defect", "host": "β-Ga₂O₃", "formula": "Ga2O3", "defect": "Al on a site of Ga paired with an interstitial Ga", "symbol": "Al_Ga–Ga_i", "charge": "+1", "space_group_of_the_host": "C2/m", "series": ["Local modes of Al on a site of Ga paired with another defect, in β-Ga₂O₃", "Local modes of Al_Ga–Ga_i in β-Ga₂O₃, by charge", "Local modes of Al_Ga–Ga_i(+1) across hosts"], "method": "Every value is calculated by DFT, and not measured, in the plane-wave PAW program VASP 6.6.1, and is in the meta-GGA r²SCAN unless it's under another method's name. The cell has 80 sites, on the lattice of r²SCAN in our DFT code, with one mean-value k-point, a cutoff of 500 eV and the PAW files Al, Ga_d_GW and O_GW_new. Its charge has a uniform background, and its forces no correction for that. Each run began with a rough one in PBEsol, from neutral atoms, whose mismatch in charge can set off a BRMIX warning there. The form and spin that it starts from were the lowest at this charge in HSE06, in a search of many sites, shapes and spins in our DFT code, on an earlier build, in which this charge is stable for some Fermi levels. That leaves out states whose carrier spreads into the host's bands. Such a search misses a lower form in about 4% of cases. r²SCAN relaxed that start, and moved the light atom (Al#1) by ±0.02 Å along three axes. The other force constants began as the perfect supercell's in r²SCAN, with guessed springs for new bonds. Those that a local mode needs were then calculated, by further moves along it, until at least 95% of it lay along calculated moves. That analysis is by our own code. To compare methods, the screened hybrid HSE06 and the GGAs PBEsol and RPBE were each set to relax the defect in that cell, and to move it there along the highest of those modes, up to three (only the highest of a degenerate set), allowing for a small change in their shape. All keep that one lattice. Each method's own would change its values. There is no dispersion term, spin–orbit coupling, temperature or zero-point expansion of the lattice.", "lab_check": "For modes of heavier atoms, r²SCAN passed a check against 45 measured lines in semiconductors, with none in an oxide. It found no mode for one. Its harmonic values of the rest were 2.0% off on average and 9% at worst, and its changes between defects in one host were 8% off, with the right sign in 269 of the 270 that were over 3%. HSE06 was about 2% off, and PBEsol and RPBE 3 to 4% too low. Over both H and heavier atoms, 45 isotope shifts were 4.6% off. Most of the measured lines were read in abstracts, reviews and tables, and no mode in a gap of the host's bands was among them.", "known_error": "In 95 defects in oxides, nitrides and other crystals with wide gaps, a cell of about twice this size changed local modes by 0.5% on average and 2.6% at most, but for one that relaxed otherwise. A 2×2×2 k-mesh changed those of about 120 defects by 0.2% on average and 3% at most. Harder PAW files at 950 eV changed 115 defects' modes by 0.5% on average and 7% at most. Moving every atom changed three defects' by at most 0.2%. A mode near a band's edge can count as local in one cell and not in another, and one can be missed if it's weakly localised, above all in a gap, or if it lies mostly on a displaced neighbour. Under 1,000 cm⁻¹ HSE06's values, which come from its forces, are now and then rough. ", "definitions": "A local mode here lies outside the perfect crystal's phonon bands (over 1% above their top, or in a gap and 2.5% clear of them), and has at least 30% of its kinetic energy on the light atoms and their neighbours. The defect's other atoms may have modes of their own, which are given apart, and only where they were calculated and lie over 2% above the bands. The point group is that of the atoms within about 3 Å of the defect, to 0.05 Å. Modes that it makes degenerate are given as one, at their mean, since the cell's shape and its k-points can split them, and can lower the point group too. Wavenumbers are harmonic unless they're called anharmonic, and are for each element's commonest isotope. Whether a mode shows in infrared absorption or Raman scattering isn't calculated. A light atom's force constants and own wavenumbers are with every other atom held, along its three principal axes, and aren't lines of a spectrum. Its quartiles are those of the wavenumbers among which its kinetic energy along that axis is shared once all atoms move. Inside the host's bands these are rough, since they rest mostly on the perfect crystal's force constants, and are no sharp lines. A small v is a vacancy.", "notes": ["In the search r²SCAN preferred a somewhat different structure, so in r²SCAN this one may be metastable."], "structure_in_r²SCAN": {"shape": "One Ga lies between the sites, with 4 O at 1.95 to 2.03 Å, 1 Ga at 2.24 Å and 1 Al at 2.59 Å. One Al lies 0.37 Å from a 4-fold site of Ga, with 4 O at 1.72 to 1.83 Å and 1 Ga at 2.59 Å. Those two atoms are 2.59 Å apart. Of the host's other atoms, these have drawn apart: Ga–O from 1.94 to 2.95 Å, Ga–O from 2.01 to 2.91 Å and Ga–O from 1.94 to 2.97 Å.", "point_group": "Cs", "atoms_Å": {"Al#1": "0.000 0.000 0.000", "O#2": "0.739 -1.545 0.171", "O#3": "0.745 1.547 0.138", "O#4": "-1.358 -0.008 1.146", "O#5": "-0.870 0.005 -1.608", "Ga#6": "-2.551 -0.001 -0.462", "Ga#7": "-4.268 0.006 0.982"}, "largest_force_left_eV/Å": 0.009}, "electrons_in_r²SCAN": {"net_spin_μB": 0, "least_gap_within_one_spin_at_the_k_point_eV": 1.63, "energies_of_other_net_spins_above_it_unrelaxed_eV": {"2 μB": 1.8}}, "top_of_the_host's_phonon_bands_in_r²SCAN": "809 cm⁻¹, from the force constants of a perfect cell of 170 sites. Those lack the long-range field of the longest longitudinal optical waves, which may lie higher, or in a gap. Without that field a gap among the optical bands can also close, and a mode in it then isn't listed.", "local_modes": [{"r²SCAN_wavenumber_cm⁻¹": 894, "degeneracy": 1, "lies": "11% above the host's phonon bands", "shares_of_its_kinetic_energy": {"Al#1": 0.39, "O#2": 0.29, "O#3": 0.27}, "moves_for_a_longest_of_1": {"Al#1": "0.00 0.89 -0.01", "O#2": "0.32 -0.95 0.06", "O#3": "-0.34 -0.91 -0.05"}, "changes_of_bonds_with_those_moves": {"Al#1–O#2": 1.79, "Al#1–O#3": -1.77}, "by_method_cm⁻¹": {"r²SCAN": 894, "HSE06": 894, "PBEsol": 874, "RPBE": 884, "r²SCAN with harder PAW files at 950 eV": 894}, "methods'_range_as_%_of_their_mean": 2.2}], "light_atoms_in_r²SCAN": [{"atom": "Al#1", "neighbours_Å": {"O#2": 1.721, "O#3": 1.723, "O#4": 1.777, "O#5": 1.829, "Ga#6": 2.592}, "principal_axes": [{"axis": "-0.01 -1.00 0.02", "force_constant_eV/Å²": 40.2, "own_wavenumber_cm⁻¹": 636, "quartiles_cm⁻¹": [370, 480, 890]}, {"axis": "-1.00 0.01 0.00", "force_constant_eV/Å²": 28.2, "own_wavenumber_cm⁻¹": 533, "quartiles_cm⁻¹": [340, 450, 700]}, {"axis": "0.00 0.02 1.00", "force_constant_eV/Å²": 18.0, "own_wavenumber_cm⁻¹": 426, "quartiles_cm⁻¹": [240, 320, 580]}]}], "bonds_by_method_Å": {"mean from Al#1 to O#2, O#3 and O#4": {"r²SCAN": 1.74, "HSE06": 1.74, "PBEsol": 1.75, "RPBE": 1.745, "r²SCAN with harder PAW files at 950 eV": 1.741}}, "host_crystal": {"primitive_cell_Å": ["0.0000 3.0398 0.0000", "-1.3888 0.0000 5.6410", "6.1283 -1.5199 0.0022"], "supercell_matrices": {"80 sites": [[-1, 1, -1], [2, 0, -1], [-3, -1, -1]]}}, "run_times": ["r²SCAN relaxation, force constants and local modes, in VASP, in the small cell (81 atoms): 5,534 s on 16 vCPUs (AMD EPYC).", "HSE06 relaxation and displacements, in VASP, in the small cell (81 atoms): 3,309 s on 32 vCPUs (AMD EPYC).", "PBEsol relaxation and displacements, in VASP, in the small cell (81 atoms): 383 s on 16 vCPUs (Intel Xeon).", "RPBE relaxation and displacements, in VASP, in the small cell (81 atoms): 582 s on 16 vCPUs (Intel Xeon).", "r²SCAN relaxation and displacements, in VASP, in the small cell, with harder PAW files at 950 eV (81 atoms): 3,455 s on 16 vCPUs (AMD EPYC).", "r²SCAN single point at another spin, in VASP, in the small cell (81 atoms): 313 s on 16 vCPUs (AMD EPYC)."]}